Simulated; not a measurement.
{"property": "structure and energy of a dislocation's core", "host": "C", "host_structure": "diamond-cubic", "dislocation": "90° Shockley partial", "burgers_vector": "1/6⟨112⟩, 1.45 Å long", "line": "⟨110⟩", "glide_plane": "{111}", "form": "glide set, with the double-period reconstruction", "series": "The 90° Shockley partial by host and by form, and the dislocations of diamond.", "cell": "A periodic cell of 288 atoms, 5.0 Å long along the line, has two straight dislocations of opposite sign, joined by a ribbon of intrinsic stacking fault. Each lies 12 Å from the nearest other, and the cell was strained to cancel its mean stress, except along the line.", "method": "Plane-wave PAW DFT, at 0 K, with no vibrations or spin–orbit coupling. Every run has a cutoff of 330 eV (the middle of its fade, and below the program's default for many elements) and Gaussian smearing of 0.01 eV. r²SCAN relaxed the structures, at its own lattice. The values in HSE06 and a dielectric-dependent r²SCAN hybrid (17.3% exact exchange, which is 1/ε∞ in r²SCAN) are single points on those. Each supercell's energy follows the DFT code's search for lower electronic states, magnetic ones included. Forces are under 0.005 eV/Å on a 1×1×2 k-mesh that is shifted by a quarter step. The final energies and bands are on Γ-centred meshes, of 1×1×6 in r²SCAN, and 1×1×4 in HSE06 and the dielectric-dependent r²SCAN hybrid.", "search": "Classical potentials, fitted to other crystals of this sort or to this one, relaxed 708 starts from elasticity, some after heating. DFT relaxed 3 of their low or well-known forms. The learned potential PET-MAD then relaxed 320 random leaps from the lowest, and DFT relaxed 1 of its other forms. Only neutral cells of this period were tried.", "definition": "Energies are for each Å of one dislocation, as the mean of the two. The excess is over the same atoms in the perfect crystal, and depends on this cell. The core's energy is that less the array's anisotropic elastic energy and the fault's, such that a lone dipole of width d along x has 2 E_core + 2 K ln(d/b) + γd. So it depends on the choice of b as the core's radius. The excess volume is the cell's over the crystal's for the same atoms, at the crystal's length along the line. Forms are compared by the core's energy, with r²SCAN's elastic and fault energies in every method.", "known_errors": "This kind of calculation missed its check against measurements. Only 4 of 11 HSE06 level depths were within a factor of 1.5 (median error 61%), and those of partials in CdTe, ZnSe and GaN, which charge each other in these cells, were 680–850% too deep. r²SCAN matched 9 of 11 imaged forms, no better than guessing, missing AlN's edge and GaN's mixed core. Two spacings in CdTe were 1% and 11% too wide. Energies and bond lengths are unchecked. For the lowest forms of 12 partials and Lomer dislocations, a cell with 1.8 times the atoms changed the core's energy by 0.005 eV/Å (2%) on average, and the array's HSE06 gap by 0.05 eV (5%). Split and metallic cores can change several times as much. In 19 random cases, twice as many leaps from another seed found a lower form twice, by up to 0.015 eV/Å (4%), and once missed the first search's, by 0.07 eV/Å (12%). In 58 tests of r²SCAN, PBEsol and RPBE on small cells, these settings gave forces within 0.5% of those at 600 eV with the default cores.", "excess_energy_eV_per_ang": {"r²SCAN": 1.998, "HSE06": 2.03, "dielectric-dependent r²SCAN hybrid": 2.072}, "agreement": "They span 0.074 eV/Å, or 4% of their mean size.", "in_r²SCAN": {"core_energy_eV_per_ang": 0.586, "elastic_energy_eV_per_ang": 1.291, "prefactor_K_eV_per_ang": 0.618, "fault_energy_mJ_per_m2": 295, "excess_volume_ang3_per_ang": 1.1, "crystal": {"lattice_ang": {"a": 3.56}, "stiffness_GPa": {"C11": 1115, "C12": 120, "C44": 589}}}, "forms": {"energy_over_r²SCAN's_lowest_form_eV_per_ang": {"glide set, with the double-period reconstruction": {"r²SCAN": 0.0, "HSE06": 0.0, "dielectric-dependent r²SCAN hybrid": 0.0}, "glide set, with the single-period reconstruction": {"r²SCAN": 0.227, "HSE06": 0.228, "dielectric-dependent r²SCAN hybrid": 0.23}}, "agreement": "No method puts another form more than 0.005 eV/Å below r²SCAN's lowest.", "starts_that_gave_no_form_of_their_own": {"glide set, unreconstructed": "It became like the form: glide set, with the single-period reconstruction."}}, "Kohn_Sham_levels": {"about": "In eV above the perfect crystal's valence edge, as the potential at the atoms farthest from the cores places it, and at the mesh's k-points. Each lowest_empty_level includes any fall that r²SCAN finds on a mesh with 3×3 points across the line, which catches valleys away from Γ. They include the shifts from the array's strain and its fault. Where has_gap is false, bands overlap or are partly filled. bands has up to four filled and four empty ones that reach into the gap (in a magnetic cell each is one spin's), each as its lowest and highest level, its filling, and at its end nearest mid-gap its shares within 2.3 bonds of each core (where an even spread gives 0.11).", "r²SCAN": {"crystal's_gap": 4.38, "highest_filled_level": 0.01, "lowest_empty_level": 3.88, "has_gap": true}, "HSE06": {"crystal's_gap": 5.29, "highest_filled_level": 0.01, "lowest_empty_level": 4.81, "has_gap": true, "bands": [[4.81, 5.54, 0.0, 0.1, 0.1], [5.03, 5.56, 0.0, 0.15, 0.15]]}, "dielectric-dependent r²SCAN hybrid": {"crystal's_gap": 5.59, "highest_filled_level": 0.0, "lowest_empty_level": 5.1, "has_gap": true}}, "structure_in_r²SCAN": {"about": "z is along the line, and y normal to {111}. The atoms nearest to a core are given as element, x, y and z in Å from its middle, and Löwdin charge in e (less the cell's mean). Atoms count as bonded within 1.2 times the crystal's bond.", "cell_ang": [[12.36, -12.4, 0.01], [13.83, 12.4, -0.01], [0.0, 0.0, 5.03]], "one of the two cores": {"period_ang": 5.03, "in_5.03_ang_of_line": {"rings_of_3_4_5_or_7_atoms": {"5": 4, "7": 8}, "atoms_without_their_four_usual_neighbours": {}}, "shortest_and_longest_bonds_ang": {"C–C": [1.48, 1.71]}, "least_and_greatest_bond_angle_deg": [94, 133], "least_and_greatest_Voronoi_volume_percent_over_the_crystal's": [-7.9, 11.8], "atoms": ["C -0.41 -0.10 1.47 0.01", "C 0.53 -0.08 3.99 0.00", "C -0.31 -0.71 2.95 0.00", "C 0.44 -0.71 0.41 0.00", "C -0.06 1.44 1.34 0.00", "C 0.16 1.47 3.86 0.00", "C -1.82 -0.70 3.61 -0.02", "C -1.86 -0.57 1.24 0.01", "C 1.93 -0.70 1.09 -0.02", "C 1.98 -0.57 3.74 0.01", "C -0.71 1.98 0.04 0.00", "C -0.71 1.98 2.58 0.00", "C 0.11 -2.19 0.12 -0.01", "C 0.01 -2.20 2.65 -0.01", "C -2.41 -0.06 4.97 -0.01", "C 1.57 1.97 1.27 -0.01", "C 2.52 -0.05 2.45 -0.01", "C -2.56 -0.06 2.48 0.01", "C 1.62 2.04 3.79 0.01", "C 2.67 -0.06 4.98 0.01", "C -2.27 1.49 5.01 0.00", "C -2.31 1.49 2.54 -0.01", "C 0.75 -2.70 3.86 0.01", "C 2.37 1.51 2.51 0.00", "C 0.75 -2.72 1.35 0.01", "C 2.40 1.51 0.01 -0.01"]}}, "run_times": ["r²SCAN relaxations of a clean dipole's atoms and cell, in the DFT code, 3 runs (288 atoms): 164 to 184 s each on 8 vCPUs (AMD EPYC).", "r²SCAN band edges of a clean dipole, in the DFT code, 2 runs (288 atoms): 13 to 19 s each on 16 vCPUs (AMD EPYC).", "r²SCAN band edges of a clean dipole, in the DFT code (288 atoms): 12 s on one H200.", "r²SCAN single point of a clean dipole, with a search for lower electronic states, in the DFT code (288 atoms): 111 s on 8 vCPUs (AMD EPYC).", "HSE06 single point of a clean dipole, with a search for lower electronic states, in the DFT code (288 atoms): 20 s on one H200.", "dielectric-dependent r²SCAN hybrid single point of a clean dipole, with a search for lower electronic states, in the DFT code (288 atoms): 24 s on one H200.", "r²SCAN relaxations of the stacking fault alone, in the DFT code (12 atoms): 13 s on 8 vCPUs (AMD EPYC).", "a search for other forms of the cores, with the learned potential PET-MAD, 2 runs (288 atoms): 505 to 521 s each on 16 vCPUs (AMD EPYC, Intel Xeon).", "r²SCAN single point of the perfect supercell, with a search for lower electronic states, in the DFT code (288 atoms): 95 s on 8 vCPUs (AMD EPYC).", "HSE06 single point of the perfect supercell, with a search for lower electronic states, in the DFT code (288 atoms): 19 s on one H200.", "dielectric-dependent r²SCAN hybrid single point of the perfect supercell, with a search for lower electronic states, in the DFT code (288 atoms): 19 s on one H100."]}